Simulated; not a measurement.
{"series": "Adsorption of compounds of Hf on Ru(0001), with a full layer of H in fcc hollows, beyond DFT", "what_changes": "the ligands", "about": "These values are gathered from the members' own records, and the series may have further members that aren't given here. A pair of members is compared in the methods that have both. The methods disagree on it if two put it in opposite orders, each by more than any stated margin, and it's otherwise too close to tell if one is within that margin. Signs are counted likewise. A percentage is null where the mean size is within the margin. Agreement between methods doesn't show that they're right.", "quantities": [{"quantity": "adsorption energy, in eV", "methods_and_checks": ["Plane-wave PAW DFT, with one adsorbate in a periodic slab's cell. A learned potential proposed the poses, r²SCAN+rVV10 relaxed the best, and the other functionals took its lowest structure, which they relaxed again on metals and left as it was elsewhere, so another form may be lower in them. Each value is for the lowest structure found in which the adsorbate stays whole, counted from the clean slab and the free adsorbate, and is negative for binding. A member that reacted in every start, or in effect in its lowest structure, is missing. Reactions weren't searched for and no barrier was calculated, so a member with no remark on a lower product may be only metastable too. Members can also differ in their cell, as each one's coverage shows, and unlike surfaces in their slab's thickness and in how fully they're ended. The methods beyond DFT are single points on r²SCAN+rVV10's structures. The RPA takes the whole slab and PBEsol's orbitals, and rSE adds renormalised single excitations. A CCSD(T)-corrected value is RPA+rSE's on the slab, or failing that r²SCAN+rVV10's, plus CCSD(T)'s difference from it on a capped cluster."], "members": [{"member": "HfCl4", "note": "1.0 per nm²; no bond to the surface; in r²SCAN+rVV10 its class is unchecked against measurements; in RPA its class is unchecked against measurements", "RPA": -0.42, "r²SCAN+rVV10": -0.5, "rev-vdW-DF2": -0.41, "vdW-DF2": -0.41}, {"member": "Hf(NMe2)4", "note": "1.0 per nm²; no bond to the surface; the search also met a lower product of a reaction, at -1.61 eV in r²SCAN+rVV10; in r²SCAN+rVV10 its class is unchecked against measurements; in RPA its class is unchecked against measurements", "RPA": -0.59, "r²SCAN+rVV10": -1.17, "rev-vdW-DF2": -0.94, "vdW-DF2": -0.81}], "agreement": {"margin": 0.05, "all methods": {"on_each_member's_sign": {"agree": 2, "disagree": 0}, "on_each_pair's_order": {"agree": 1, "disagree": 0}}, "r²SCAN+rVV10 against RPA": {"on_each_member's_sign": {"agree": 2, "disagree": 0}, "on_each_pair's_order": {"agree": 1, "disagree": 0}, "mean_difference": -0.33, "mean_absolute_difference_as_percent_of_the_mean_size": 65.3, "mean_absolute_difference_in_changes_between_members_as_percent_of_their_mean_size": 294.1}, "rev-vdW-DF2 against RPA": {"on_each_member's_sign": {"agree": 2, "disagree": 0}, "on_each_pair's_order": {"agree": 1, "disagree": 0}, "mean_difference": -0.17, "mean_absolute_difference_as_percent_of_the_mean_size": 35.6, "mean_absolute_difference_in_changes_between_members_as_percent_of_their_mean_size": 211.8}, "vdW-DF2 against RPA": {"on_each_member's_sign": {"agree": 2, "disagree": 0}, "on_each_pair's_order": {"agree": 1, "disagree": 0}, "mean_difference": -0.105, "mean_absolute_difference_as_percent_of_the_mean_size": 22.8, "mean_absolute_difference_in_changes_between_members_as_percent_of_their_mean_size": 135.3}}}]}